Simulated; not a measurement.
{"formula": "ThNb3O9", "space_group": "P2_1/m", "property": "Bader charges", "method": {"name": "r²SCAN, with Bader's analysis of the density", "program": "our DFT code", "known_error": "In our tests on over 100 crystals, our DFT code's and VASP's mean charges of an element differed by 0.01 e in the median, and by about 0.3 e at most, in perchlorates, where our DFT code's match a calculation with all the electrons."}, "notes": ["Sites are numbered by element in the order of the structure's list, and are given only where an element's atoms differ by 0.05 e or more.", "A Bader charge is not an oxidation state: in a salt it's usually smaller, and in an alloy it also counts how the atoms share the space.", "Our own script averages the atoms' charges, and gives any maximum of the density on a bond between two like atoms of a non-metal or metalloid to those atoms.", "Electrons between the atoms, as in an electride, count as an atom's unless the density has a maximum there.", "The values leave out spin–orbit coupling.", "The remaining notes are on the crystal's structure and ground state.", "Without a U, r²SCAN can turn an insulating oxide or halide with moments into a metal.", "r²SCAN can give a metal moments that are too large, or that the real one lacks, and can choose the wrong order."], "caution": "The crystal's structure or ground state is in some doubt; see the notes after the results.", "values": {"mean_charges_e": {"Th": 2.84, "Nb": 2.75, "O": -1.23}, "charges_of_unlike_sites_e": {"Nb1": 2.68, "Nb2": 2.79, "O1": -1.17, "O2": -1.26, "O3": -1.28, "O4": -1.25, "O5": -1.34, "O6": -1.1}, "mean_basin_volumes_Å3": {"Th": 17.2, "Nb": 9.7, "O": 13.7}}, "structure": {"cell": {"a": 5.372, "b": 7.553, "c": 8.388, "beta": 91.73}, "sites": [["Th", "2e", 0.0317, 0.25, 0.4328], ["Nb", "2a", 0, 0, 0], ["Nb", "4f", 0.4713, 0.0097, 0.7039], ["O", "2e", 0.0868, 0.25, 0.9803], ["O", "2e", 0.3427, 0.25, 0.654], ["O", "2e", 0.4309, 0.25, 0.3176], ["O", "4f", 0.1492, 0.5652, 0.7781], ["O", "4f", 0.2574, 0.5392, 0.4658], ["O", "4f", 0.3248, 0.5493, 0.126]], "relaxed_in": "r²SCAN", "starting_structure": "a guess, made by putting other elements into another crystal's structure, and relaxing or resizing it with learned potentials"}, "ground_state": {"method": "r²SCAN", "program": "our DFT code", "energy_above_hull_meV_per_atom": 32, "magnetic_order": "ferromagnetic", "kind_of_order_is_decided_in_this_method": false}, "notes_on_the_results": {"notes": ["The remaining notes are on the crystal's structure and ground state.", "The magnetic order is undecided, since the lowest states are too close to rank with confidence."]}, "run_times": {"this_property": ["Our DFT code, r²SCAN single point with Bader charges (26 atoms, 280 k-points, spin-polarised): 2.1 min on 16 vCPUs (Intel Xeon)."]}}